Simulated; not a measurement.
{"material": "Pnnm CuSe₂(010) on Pm-3m BaSnO₃(110)", "family": "metals on semiconductors and insulators", "design": {"substrate": "BaSnO3", "film": "CuSe2", "fit": 1}, "method": "One abrupt interface between two stoichiometric slabs in vacuum, at 0 K, with the film strained to the substrate. Indices are on the axes of each space group's standard setting. Each crystal was relaxed beforehand in r²SCAN+rVV10 in VASP. The learned potential PET-MAD ranked its faces and endings, and with D3 chose the arrangement, and but for magnetic metals and some other magnets set the film's thinning and inner displacements and each slab's far face, which DFT holds as they are. r²SCAN+rVV10 in our DFT code (PAW, 480 eV, dipole correction) relaxed up to 6 Å on each side of the interface, and the same atoms of each slab alone, for up to three pairs of endings. The values are those of the pair with the highest work of separation less the cost of its two cuts, which is the potential's less what the bare slabs gain in DFT. Band edges are those of the unstrained bulk crystals in HSE06, plus any spin–orbit shift from r²SCAN in VASP, lined up by the atoms' potentials in each slab's middle, and followed to the interface along any field there.", "check_against_measurements": {"summary": "The barriers were compared with published measurements on 249 pairs, whatever face was measured and with a pair's two barriers related by its measured gap, and were 0.45 eV off for electrons and 0.53 for holes (root mean square), with the largest misses on wide gaps. Their differences between two substrates under one metal beat predicting none, though for electrons only narrowly without the gaps of over 5 eV, but those between two metals on one substrate didn't: they were 0.44 eV off against 0.38, though 70% of those measured at 0.2 eV or more had the right sign. The works were compared with those of 62 pairs, mostly from liquid drops on ceramics or glass and then raised by 28% (the median by which the solid metals' calculated surface energies exceed their liquids' measured surface tensions), and were 0.76 J/m² too high on average, most of all on nitrides, SiC and diamond, and their differences were worse than predicting none (1.04 against 0.54 J/m²). The dipole is unchecked. Where two metals' barriers were calculated to differ by 0.65 eV or more, the measured difference was typically a third of that, so a ranking of metals is the calculation's, and may not hold in real contacts. The 25 electron barriers that were calculated at 0.6 eV or less, with 1.5 eV or more for holes, were 0.5 eV too low on average. About a fifth of the library was added after this comparison: most of its magnets, ordered alloys and semimetals, every crystal of over 24 atoms, and those with Pr, Nd or a noble gas. Eleven electron barriers with those metals, seven of them Cr's, were then 0.77 eV off, or 0.43 without Cr on BN, which was 2.2 eV too low. Three more were stopped unfinished.", "properties": {"electron barrier": {"bar": "missed, with an error in a change of substrate of 0.63 eV, against a bar of 0.40 and 1.31 for predicting no change", "least_change_taken_as_resolved": "0.65 eV"}, "hole barrier": {"bar": "missed, with an error in a change of substrate of 0.80 eV, against a bar of 0.40 and 1.71 for predicting no change", "least_change_taken_as_resolved": "0.8 eV"}}, "failed": {"a barrier's change between two metals on one substrate": "an error of 0.44 eV, against a bar of 0.40 and 0.38 for predicting no change", "work of separation": "an error in a change of 1.04 J/m², against a bar of 0.45 and 0.54 for predicting no change"}}, "known_limit": "Against measurements of liquid metals on crystals with a gap, this method's works of separation did worse than predicting no change. They are those of ideal, clean faces, and can be many times the measured ones, above all on diamond, SiC and nitrides.", "warnings": ["Nothing tests how far the two crystals would react in time, or whether this interface could be grown. Other faces, endings or oxygen contents can give very different values."], "caution": "Some of these results are doubtful; see the notes after them.", "substrate": {"formula": "BaSnO3", "space_group": "Pm-3m", "lattice_lengths_A": [4.123, 4.123, 4.123], "face": "(110)", "cells_in_the_ending": 1, "outer_planes_before_relaxing": "O, BaSnO at 1.5 Å, O₂ at 2.9 Å (the cut goes through a plane of O₂, and leaves it partly filled, with O)", "on_the_relaxed_bare_face": "each element's outermost atom lies at a depth of 0.0 Å for O, 1.0 Å for Ba and 1.2 Å for Sn", "hse06_gap_eV": 2.58, "r2scan_rvv10_gap_without_spin_orbit_coupling_eV": 1.63, "spin_orbit_coupling_included": true, "bare_ionisation_energy_eV": 7.59, "bare_electron_affinity_eV": 5.0}, "film": {"formula": "CuSe2", "space_group": "Pnnm", "lattice_lengths_A": [5.006, 6.195, 3.737], "face": "(010)", "cells_in_the_ending": 1, "outer_planes_before_relaxing": "Se, Cu at 0.7 Å, Se at 1.4 Å", "on_the_relaxed_bare_face": "each element's outermost atom lies at a depth of 0.0 Å for Se and 0.9 Å for Cu", "note": "The lattice lengths are the unstrained crystal's, and the bare levels the strained film's.", "bare_work_function_eV": 5.15}, "fit": "4 cells of CuSe₂(010) on 3 of BaSnO₃(110), with [001] along [1-11], in 72.1 Å² and 153 atoms; the film is strained by +0.9% and −4.5% in the plane and +3.0% along its normal", "values": {"electron_barrier_eV": -0.14, "hole_barrier_eV": 2.72, "work_of_separation_J_per_m2": 0.71, "shortest_distance_across_A": 1.82, "interface_dipole_eV": 0.29}, "standard_errors": {"electron_barrier_eV": 0.2, "hole_barrier_eV": 0.2, "interface_dipole_eV": 0.2}, "definitions": {"electron_barrier_eV": "The substrate's conduction edge less the Fermi level.", "hole_barrier_eV": "The Fermi level less the substrate's valence edge.", "work_of_separation_J_per_m2": "The energy to part the interface into two relaxed slabs, with the film still strained.", "shortest_distance_across_A": "The shortest distance between an atom of the substrate and one of the film.", "interface_dipole_eV": "How far joining raises the film's levels against the substrate's, from where a common vacuum level puts them.", "standard_errors": "Rough allowances for tied endings, a field in a slab, charge in r²SCAN's bands or a semimetal's gap on the k-mesh. They aren't statistical, and leave out the method's own error."}, "search": ["the learned potential PET-MAD, with D3's dispersion, relaxed 32 placings, and has a work of separation of 0.79 J/m² for this one", "BaSnO₃ ends, before relaxing and in one cell of its face, in O, BaSnO at 1.5 Å, O₂ at 2.9 Å (the cut goes through a plane of O₂, and leaves it partly filled, with O)", "CuSe₂ ends, before relaxing and in one cell of its face, in Se, Cu at 0.7 Å, Se at 1.4 Å"], "other_endings": [], "bonding": "shortest distance across 1.82 Å (Se–O, the film's atom first); contacts within 1.17 times their covalent radii and 0.7 Å of both atoms' shortest: Se–O 1.4 per nm² at 1.82 Å, Cu–O 1.4 per nm² at 1.90 Å, Se–Sn 2.8 per nm² at 2.65–2.96 Å, Se–Ba 4.2 per nm² at 3.26–3.92 Å, Cu–Ba 1.4 per nm² at 3.96 Å", "structure": {"cell_A": [[4.123, 5.831, 0.0], [-8.247, 5.831, 0.0], [0.0, 0.0, 46.08]], "symbols": "O Ba Sn O O O Ba Sn O O O Ba Sn O O O Ba Sn O O O Ba Sn O O O Ba Sn O O O Ba Sn O O O Ba Sn O O O Ba Sn O O O Ba Sn O O O Ba Sn O O O Ba Sn O O O Ba Sn O O O Ba Sn O O O Ba Sn O O O Ba Sn O O O Ba Sn O O O Ba Sn O O O Ba Sn O O O Ba Sn O O O Ba Sn O O Se Cu Se Se Cu Se Se Cu Se Se Cu Se Se Cu Se Se Cu Se Se Cu Se Se Cu Se Se Cu Se Se Cu Se Se Cu Se Se Cu Se Se Cu Se Se Cu Se Se Cu Se Se Cu Se", "substrate_atoms": 105, "positions_from_the_learned_potential_A": [[-6.18, 4.47, 6.71], [-4.12, 5.68, 7.72], [-2.06, 8.81, 7.96], [-4.12, 8.45, 7.86], [-2.06, 7.14, 9.16], [-2.07, 10.06, 9.53], [-4.13, 8.72, 10.84], [-2.06, 5.83, 10.79], [-4.12, 5.85, 10.79], [-2.06, 10.2, 12.26], [-2.06, 7.29, 12.26], [-4.12, 5.83, 13.72], [-2.06, 8.75, 13.72], [-4.12, 8.75, 13.72], [-2.06, 7.29, 15.18], [-2.06, 10.2, 15.18], [-4.12, 8.75, 16.63], [-2.06, 5.83, 16.63], [-4.12, 5.83, 16.63], [-2.06, 10.2, 18.09], [-2.06, 7.29, 18.09], [-4.12, 5.83, 19.55], [-2.06, 8.75, 19.55], [-4.12, 8.75, 19.55], [-2.06, 7.29, 21.01], [-2.06, 10.2, 21.01], [-4.16, 8.74, 22.41], [-2.07, 5.82, 22.44], [-4.12, 5.86, 22.49], [-6.13, 4.38, 23.91], [-2.04, 7.13, 24.07], [-4.12, 5.79, 25.49], [-2.05, 8.76, 25.24], [-4.05, 8.59, 25.33], [-2.08, 10.15, 26.8], [2.06, 4.47, 6.71], [-4.12, 11.52, 7.72], [2.06, 2.97, 7.96], [0.0, 2.62, 7.86], [-6.18, 7.14, 9.16], [2.06, 4.23, 9.53], [-0.0, 2.89, 10.84], [-6.19, 5.83, 10.79], [-0.0, 0.02, 10.79], [2.06, 4.37, 12.26], [-6.18, 7.29, 12.26], [0.0, 0.0, 13.72], [-6.18, 8.75, 13.72], [-0.0, 2.92, 13.72], [-6.18, 7.29, 15.18], [2.06, 4.37, 15.18], [-0.0, 2.92, 16.63], [-6.18, 5.83, 16.63], [0.0, 0.0, 16.63], [2.06, 4.37, 18.09], [-6.18, 7.29, 18.09], [0.0, 0.0, 19.55], [2.06, 2.92, 19.55], [-0.0, 2.92, 19.55], [-6.18, 7.29, 21.01], [2.06, 4.37, 21.01], [0.01, 2.91, 22.43], [-6.17, 5.85, 22.45], [0.0, 0.01, 22.53], [2.07, 4.3, 23.85], [-6.17, 7.22, 24.02], [-0.01, 0.02, 25.39], [2.07, 2.93, 25.38], [-0.03, 2.81, 25.33], [2.18, 4.55, 26.6], [-2.06, 4.47, 6.71], [0.0, 5.68, 7.72], [-2.06, 2.97, 7.96], [0.0, 8.45, 7.86], [2.06, 7.14, 9.16], [-2.07, 4.23, 9.53], [-0.0, 8.72, 10.84], [2.06, 5.83, 10.79], [-0.0, 5.85, 10.79], [-2.06, 4.37, 12.26], [2.06, 7.29, 12.26], [-0.0, 5.83, 13.72], [-2.06, 2.92, 13.72], [0.0, 8.75, 13.72], [-2.06, 1.46, 15.18], [-2.06, 4.37, 15.18], [-0.0, 8.75, 16.63], [2.06, 5.83, 16.63], [-0.0, 5.83, 16.63], [-2.06, 4.37, 18.09], [-2.06, 1.46, 18.09], [-0.0, 5.83, 19.55], [-2.06, 2.92, 19.55], [-0.0, 8.75, 19.55], [-2.06, 1.46, 21.01], [-2.06, 4.37, 21.01], [0.01, 8.73, 22.38], [2.06, 5.82, 22.46], [0.0, 5.84, 22.51], [-2.12, 4.26, 23.76], [2.03, 7.18, 24.11], [0.03, 5.72, 25.39], [-2.09, 2.99, 25.32], [-0.05, 8.55, 25.46], [-2.12, 4.55, 26.55], [2.28, 4.2, 39.37], [2.15, 6.47, 38.42], [-0.27, 6.0, 38.03], [2.86, 5.96, 36.1], [-0.99, 6.5, 35.44], [1.33, 7.05, 34.71], [2.45, 4.1, 32.93], [2.1, 6.49, 32.3], [-0.2, 5.98, 31.58], [2.62, 5.88, 29.56], [-0.96, 6.42, 29.22], [1.2, 7.26, 28.24], [-1.85, 7.11, 39.37], [-1.97, 9.39, 38.42], [-4.39, 8.91, 38.03], [-1.26, 8.88, 36.1], [-5.11, 9.42, 35.44], [-2.79, 9.96, 34.71], [-1.81, 7.01, 32.92], [-2.03, 9.41, 32.26], [-4.31, 8.9, 31.43], [-1.24, 8.83, 29.7], [1.99, 3.88, 28.35], [-2.92, 9.79, 28.35], [0.22, 1.28, 39.37], [0.09, 3.56, 38.42], [-2.33, 3.08, 38.03], [0.8, 3.05, 36.1], [-3.05, 3.59, 35.44], [-0.73, 4.13, 34.71], [0.32, 1.16, 32.93], [0.02, 3.62, 32.36], [-2.32, 3.02, 31.61], [0.62, 2.98, 30.03], [-3.05, 3.63, 29.26], [-0.82, 4.08, 28.45], [-3.91, 4.2, 39.37], [-4.03, 6.47, 38.42], [-6.45, 6.0, 38.03], [-3.32, 5.96, 36.1], [-7.17, 6.5, 35.44], [-4.85, 7.05, 34.71], [-3.84, 4.19, 32.92], [-3.97, 6.46, 31.69], [-6.42, 5.94, 31.45], [-3.33, 5.98, 29.37], [-7.43, 6.29, 29.2], [-5.96, 7.41, 27.7]], "relaxed_positions_A": [[-6.18, 4.47, 6.71], [-4.12, 5.68, 7.72], [-2.06, 8.81, 7.96], [-4.12, 8.45, 7.86], [-2.06, 7.14, 9.16], [-2.07, 10.06, 9.53], [-4.13, 8.72, 10.84], [-2.06, 5.83, 10.79], [-4.12, 5.85, 10.79], [-2.06, 10.2, 12.26], [-2.06, 7.29, 12.26], [-4.12, 5.83, 13.72], [-2.06, 8.75, 13.72], [-4.12, 8.75, 13.72], [-2.06, 7.29, 15.18], [-2.06, 10.2, 15.18], [-4.12, 8.75, 16.63], [-2.06, 5.83, 16.63], [-4.12, 5.83, 16.63], [-2.06, 10.2, 18.09], [-2.06, 7.29, 18.09], [-4.12, 5.83, 19.55], [-2.06, 8.75, 19.55], [-4.12, 8.75, 19.55], [-2.06, 7.29, 21.01], [-2.06, 10.2, 21.01], [-4.16, 8.74, 22.44], [-2.07, 5.81, 22.46], [-4.13, 5.85, 22.44], [-6.14, 4.4, 23.92], [-2.06, 7.15, 24.04], [-4.13, 5.78, 25.5], [-2.07, 8.76, 25.25], [-4.06, 8.63, 25.26], [-2.1, 10.11, 26.82], [2.06, 4.47, 6.71], [-4.12, 11.52, 7.72], [2.06, 2.97, 7.96], [0.0, 2.62, 7.86], [-6.18, 7.14, 9.16], [2.06, 4.23, 9.53], [-0.0, 2.89, 10.84], [-6.19, 5.83, 10.79], [-0.0, 0.02, 10.79], [2.06, 4.37, 12.26], [-6.18, 7.29, 12.26], [0.0, 0.0, 13.72], [-6.18, 8.75, 13.72], [0.0, 2.92, 13.72], [-6.18, 7.29, 15.18], [2.06, 4.37, 15.18], [0.0, 2.92, 16.63], [-6.18, 5.83, 16.63], [0.0, 0.0, 16.63], [2.06, 4.37, 18.09], [-6.18, 7.29, 18.09], [0.0, 0.0, 19.55], [2.06, 2.92, 19.55], [0.0, 2.92, 19.55], [-6.18, 7.29, 21.01], [2.06, 4.37, 21.01], [-0.0, 2.9, 22.47], [-6.18, 5.85, 22.46], [0.0, 0.0, 22.49], [2.07, 4.29, 23.82], [-6.18, 7.24, 23.98], [-0.02, 0.04, 25.45], [2.07, 2.94, 25.37], [-0.02, 2.84, 25.28], [2.15, 4.59, 26.54], [-2.06, 4.47, 6.71], [0.0, 5.68, 7.72], [-2.06, 2.97, 7.96], [0.0, 8.45, 7.86], [2.06, 7.14, 9.16], [-2.07, 4.23, 9.53], [-0.0, 8.72, 10.84], [2.06, 5.83, 10.79], [-0.0, 5.85, 10.79], [-2.06, 4.37, 12.26], [2.06, 7.29, 12.26], [0.0, 5.83, 13.72], [-2.06, 2.92, 13.72], [0.0, 8.75, 13.72], [-2.06, 1.46, 15.18], [-2.06, 4.37, 15.18], [0.0, 8.75, 16.63], [2.06, 5.83, 16.63], [0.0, 5.83, 16.63], [-2.06, 4.37, 18.09], [-2.06, 1.46, 18.09], [0.0, 5.83, 19.55], [-2.06, 2.92, 19.55], [0.0, 8.75, 19.55], [-2.06, 1.46, 21.01], [-2.06, 4.37, 21.01], [0.02, 8.73, 22.43], [2.06, 5.83, 22.48], [-0.0, 5.84, 22.47], [-2.12, 4.24, 23.76], [2.05, 7.2, 24.06], [0.02, 5.72, 25.4], [-2.07, 2.99, 25.39], [-0.07, 8.59, 25.4], [-2.12, 4.64, 26.49], [2.3, 4.26, 39.44], [2.17, 6.54, 38.49], [-0.24, 6.06, 38.11], [2.89, 6.03, 36.17], [-0.96, 6.57, 35.51], [1.36, 7.11, 34.78], [2.49, 4.16, 32.94], [2.12, 6.57, 32.46], [-0.16, 6.03, 31.65], [2.67, 6.01, 29.36], [-1.18, 6.39, 29.47], [1.43, 7.43, 27.93], [-1.82, 7.18, 39.44], [-1.95, 9.45, 38.49], [-4.37, 8.98, 38.11], [-1.24, 8.95, 36.17], [-5.09, 9.48, 35.51], [-2.77, 10.03, 34.78], [-1.79, 7.09, 32.96], [-2.01, 9.46, 32.28], [-4.27, 8.94, 31.44], [-1.13, 8.75, 29.68], [2.04, 3.92, 28.31], [-2.84, 9.84, 28.46], [0.24, 1.35, 39.44], [0.11, 3.62, 38.49], [-2.3, 3.15, 38.11], [0.83, 3.12, 36.17], [-3.02, 3.65, 35.51], [-0.71, 4.2, 34.78], [0.34, 1.23, 32.96], [0.07, 3.65, 32.41], [-2.29, 3.05, 31.62], [0.65, 3.1, 30.04], [-3.01, 3.67, 29.21], [-0.76, 4.24, 28.52], [-3.88, 4.26, 39.44], [-4.01, 6.54, 38.49], [-6.43, 6.06, 38.11], [-3.3, 6.03, 36.17], [-7.15, 6.57, 35.51], [-4.83, 7.11, 34.78], [-3.84, 4.25, 32.91], [-3.9, 6.47, 31.74], [-6.38, 6.0, 31.49], [-3.51, 5.99, 29.36], [-7.37, 6.42, 29.26], [-5.93, 7.45, 27.65]], "largest_force_eV_per_A": 0.048}, "notes_on_the_results": {"warnings": ["BaSnO₃'s bare levels, and so the dipole, are those of its partly filled plane, and may be far from a real surface's. So may the line-up, where the crystals hardly bond.", "The Fermi level has reached r²SCAN's own conduction band, whose carriers hold it back, so the barriers are less sure. The edges are read just behind the relaxed atoms.", "A negative barrier's size isn't reliable, since the edges were corrected after the charge had settled, and the k-mesh misses the band's extremum. It means that there is little or no barrier, and that the other is about the gap.", "The joined cell has rearranged, moving an atom of Cu in CuSe₂ by 1.4 Å, and another search could end elsewhere."]}, "run_times": ["structure search with the learned potential PET-MAD and D3 (153 atoms): 269 s on 16 vCPUs (Intel Xeon).", "r²SCAN+rVV10 potentials and edges of a bulk crystal in our DFT code (5 atoms): 8 s on 16 vCPUs (AMD EPYC).", "HSE06 band edges of a bulk crystal in our DFT code (5 atoms): 6 s on 16 vCPUs (AMD EPYC).", "r²SCAN+rVV10 relaxation of a slab in our DFT code, 3 runs (48 to 153 atoms): 52 to 505 s each on 16 vCPUs (AMD EPYC, Intel Xeon).", "r²SCAN+rVV10 single point of a slab in our DFT code (153 atoms): 279 s on 60 vCPUs (Intel Xeon).", "r²SCAN+rVV10 single point of a slab in our DFT code, 2 runs (48 to 105 atoms): 150 to 274 s each on 16 vCPUs (Intel Xeon)."]}